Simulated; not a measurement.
{"material": "F-43m ZnSe(111)A on P6₃/mmc SrIn₂P₂(0001)", "family": "junctions of semiconductors and insulators", "design": {"substrate": "SrIn2P2", "film": "ZnSe", "fit": 1}, "method": "One abrupt interface between two stoichiometric slabs in vacuum, at 0 K, with the film strained to the substrate. Indices are on the axes of each space group's standard setting. Each crystal was relaxed beforehand in r²SCAN+rVV10 in VASP. The learned potential PET-MAD ranked its faces and endings, and with D3 chose the arrangement, and but for magnetic metals and some other magnets set the film's thinning and inner displacements and each slab's far face, which DFT holds as they are. r²SCAN+rVV10 in our DFT code (PAW, 480 eV, dipole correction) relaxed up to 6 Å on each side of the interface, and the same atoms of each slab alone, for up to three pairs of endings. The values are those of the pair with the highest work of separation less the cost of its two cuts, which is the potential's less what the bare slabs gain in DFT. Band edges are those of the unstrained bulk crystals in HSE06, plus any spin–orbit shift from r²SCAN in VASP, lined up by the atoms' potentials in each slab's middle, and followed to the interface along any field there.", "check_against_measurements": {"summary": "The valence offsets were compared with published measurements on 103 pairs, whatever face was measured, and the conduction offsets on 40, many of them derived from measured gaps. They were 0.91 and 0.93 eV off (root mean square). Half of the valence offsets were within 0.38 eV, but 19 missed by over 1 eV, and the worst by 3.9 eV. Sorted afterwards, those with a face that is said to be made neutral by a partly filled plane, or with a warning of a field, did no better than predicting no change, and those with a gap of over 6 eV were about 1.2 eV off. The work and the dipole are unchecked. About a fifth of the library was added after this comparison: most of its magnets, ordered alloys and semimetals, every crystal of over 24 atoms, and those with Pr, Nd or a noble gas.", "properties": {"valence offset": {"bar": "missed, with a mean error in a change of 0.92 eV, against a bar of 0.35 and 1.76 for predicting no change", "least_change_taken_as_resolved": "0.95 eV"}, "conduction offset": {"bar": "missed, with a mean error in a change of 0.70 eV, against a bar of 0.35 and 1.42 for predicting no change", "least_change_taken_as_resolved": "0.95 eV"}}}, "known_limit": "Our DFT code often warns that a k-mesh, which is shifted off Γ, lacks the crystal's symmetry. For 107 bulk crystals with that warning, the HSE06 gaps were within 0.1 eV of VASP's. Its effect on the slabs is untested.", "warnings": ["Nothing tests how far the two crystals would react in time, or whether this interface could be grown. Other faces, endings or oxygen contents can give very different values."], "caution": "Some of these results are doubtful; see the notes after them.", "substrate": {"formula": "SrIn2P2", "space_group": "P6_3/mmc", "lattice_lengths_A": [4.108, 4.108, 17.88], "face": "(0001)", "cells_in_the_ending": 1, "outer_planes_before_relaxing": "In, P at 1.1 Å", "on_the_relaxed_bare_face": "each element's outermost atom lies at a depth of 0.0 Å for In, 1.6 Å for P and 3.6 Å for Sr", "hse06_gap_eV": 1.0, "r2scan_rvv10_gap_without_spin_orbit_coupling_eV": 0.78, "spin_orbit_coupling_included": true, "bare_ionisation_energy_eV": 4.6, "bare_electron_affinity_eV": 3.6}, "film": {"formula": "ZnSe", "space_group": "F-43m", "lattice_lengths_A": [5.645, 5.645, 5.645], "face": "(111)A", "cells_in_the_ending": 4, "outer_planes_before_relaxing": "Se, Zn₄ at 2.4 Å", "on_the_relaxed_bare_face": "each element's outermost atom lies at a depth of 0.0 Å for Se and 1.5 Å for Zn", "note": "The lattice lengths are the unstrained crystal's, and the bare levels the strained film's.", "hse06_gap_eV": 2.34, "r2scan_rvv10_gap_without_spin_orbit_coupling_eV": 1.87, "spin_orbit_coupling_included": true, "bare_ionisation_energy_eV": 6.33, "bare_electron_affinity_eV": 3.99}, "fit": "4 cells of ZnSe(111)A on 4 of SrIn₂P₂(0001), with [1-10] along [11-20], in 58.4 Å² and 116 atoms; the film is strained by +2.9% and +2.9% in the plane and −1.6% along its normal", "values": {"valence_offset_eV": -1.25, "conduction_offset_eV": 0.09, "work_of_separation_J_per_m2": 1.09, "shortest_distance_across_A": 2.61, "interface_dipole_eV": 0.47, "alignment": "between types I and II, as the two conduction edges are nearly level"}, "standard_errors": {"work_of_separation_J_per_m2": 0.19, "valence_offset_eV": 0.2, "conduction_offset_eV": 0.2, "interface_dipole_eV": 0.18, "shortest_distance_across_A": 0.01}, "definitions": {"valence_offset_eV": "The film's valence edge less the substrate's.", "conduction_offset_eV": "The film's conduction edge less the substrate's.", "work_of_separation_J_per_m2": "The energy to part the interface into two relaxed slabs, with the film still strained.", "shortest_distance_across_A": "The shortest distance between an atom of the substrate and one of the film.", "interface_dipole_eV": "How far joining raises the film's levels against the substrate's, from where a common vacuum level puts them.", "standard_errors": "Rough allowances for tied endings, a field in a slab, charge in r²SCAN's bands or a semimetal's gap on the k-mesh. They aren't statistical, and leave out the method's own error."}, "search": ["the learned potential PET-MAD, with D3's dispersion, relaxed 32 placings of 2 pairs of endings, and has a work of separation of 1.06 J/m² for this one", "SrIn₂P₂ ends, before relaxing and in one cell of its face, in In, P at 1.1 Å", "ZnSe(111)A is made neutral by a partly filled outer plane, and ends, before relaxing and in 4 cells of its face, in Se, Zn₄ at 2.4 Å"], "other_endings": ["in the same DFT with ZnSe ending in Zn₃, Se₄ at 0.8 Å, which ranks 0.08 J/m² behind: valence offset −0.85 eV, conduction offset +0.49 eV, dipole +0.10 eV and work of separation 0.71 J/m², with a bare ionisation energy of 5.55 eV for ZnSe and Zn–In nearest across (its joined cell's furthest atom, of Zn, moved 0.40 Å; less sure, for next to no gap in the joined cell and states deep in a bare slab's gap)", "another pair of endings ties with the first, in this ranking or in the potential's alone, so its values could have come first"], "bonding": "shortest distance across 2.61 Å (Se–In, the film's atom first); contacts within 1.17 times their covalent radii and 0.7 Å of both atoms' shortest: Se–In 3.4 per nm² at 2.61–2.73 Å, Zn–In 3.4 per nm² at 2.61–2.69 Å", "structure": {"cell_A": [[8.215, 0.0, 0.0], [-4.108, 7.115, 0.0], [0.0, 0.0, 61.44]], "symbols": "In P Sr P In In P Sr P In In P Sr P In In P Sr P In In P Sr P In In P Sr P In In P Sr P In In P Sr P In In P Sr P In In P Sr P In In P Sr P In In P Sr P In Se Se Se Zn Zn Zn Zn Se Se Se Se Zn Zn Zn Zn Se Se Se Se Zn Zn Zn Zn Se Se Se Se Zn Zn Zn Zn Se Se Se Se Zn Zn Zn Zn Se Se Se Se Zn Zn Zn Zn Se Se Se Se Zn Zn Zn Zn Se", "substrate_atoms": 60, "positions_from_the_learned_potential_A": [[2.05, 1.19, 6.92], [0.0, 2.37, 8.13], [0.0, 0.0, 10.06], [2.05, 1.19, 12.04], [0.0, 2.37, 13.18], [0.0, 2.37, 15.96], [2.05, 1.19, 17.09], [0.0, 0.0, 19.04], [0.0, 2.37, 20.98], [2.05, 1.19, 22.12], [2.05, 1.19, 24.9], [0.0, 2.37, 26.03], [-0.01, 0.06, 28.06], [2.06, 1.26, 30.01], [-0.05, 2.35, 31.32], [-0.0, 4.74, 6.92], [-2.05, 5.93, 8.13], [-2.05, 3.56, 10.06], [0.0, 4.74, 12.04], [-2.05, 5.93, 13.18], [-2.05, 5.93, 15.96], [0.0, 4.74, 17.09], [6.16, 3.56, 19.04], [-2.05, 5.93, 20.98], [0.0, 4.74, 22.12], [0.0, 4.74, 24.9], [-2.05, 5.93, 26.03], [6.11, 3.54, 27.95], [0.0, 4.56, 29.69], [-1.86, 5.95, 30.84], [6.16, 1.19, 6.92], [4.11, 2.37, 8.13], [4.11, 0.0, 10.06], [6.16, 1.19, 12.04], [4.11, 2.37, 13.18], [4.11, 2.37, 15.96], [6.16, 1.19, 17.09], [4.11, -0.0, 19.04], [4.11, 2.37, 20.98], [6.16, 1.19, 22.12], [6.16, 1.19, 24.9], [4.11, 2.37, 26.03], [4.1, 0.02, 27.97], [6.11, 1.29, 29.94], [4.09, 2.32, 31.43], [4.11, 4.74, 6.92], [2.05, 5.93, 8.13], [2.05, 3.56, 10.06], [4.11, 4.74, 12.04], [2.05, 5.93, 13.18], [2.05, 5.93, 15.96], [4.11, 4.74, 17.09], [2.05, 3.56, 19.04], [2.05, 5.93, 20.98], [4.11, 4.74, 22.12], [4.11, 4.74, 24.9], [2.05, 5.93, 26.03], [2.1, 3.53, 27.97], [4.12, 4.78, 30.23], [1.9, 5.99, 30.79], [3.81, 4.63, 54.51], [-0.36, 4.63, 54.51], [1.73, 1.02, 54.52], [3.32, 2.5, 53.55], [0.13, 2.5, 53.54], [-2.38, 5.8, 53.6], [1.73, 5.26, 53.54], [3.79, 2.23, 51.17], [-0.35, 2.23, 51.17], [-2.39, 5.79, 51.14], [1.72, 5.81, 51.17], [-0.35, 6.97, 50.41], [3.79, 6.97, 50.41], [5.83, 3.44, 50.41], [1.72, 3.42, 50.39], [-0.34, 6.98, 47.95], [3.77, 6.98, 47.95], [5.83, 3.42, 47.95], [1.72, 3.42, 47.95], [-0.34, 4.61, 47.2], [3.77, 4.61, 47.2], [5.83, 1.05, 47.2], [1.72, 1.05, 47.2], [-0.34, 4.6, 44.75], [3.77, 4.6, 44.75], [5.83, 1.05, 44.75], [1.72, 1.05, 44.75], [-0.34, 2.23, 43.99], [3.77, 2.23, 43.99], [1.72, 5.79, 43.99], [-2.39, 5.79, 43.99], [-0.34, 2.23, 41.54], [3.77, 2.23, 41.54], [1.72, 5.79, 41.54], [-2.39, 5.79, 41.54], [3.77, 6.98, 40.78], [-0.34, 6.98, 40.78], [1.72, 3.42, 40.78], [5.83, 3.42, 40.78], [3.77, 6.98, 38.33], [-0.34, 6.98, 38.33], [1.72, 3.42, 38.33], [5.83, 3.42, 38.33], [3.76, 4.61, 37.53], [-0.34, 4.58, 37.72], [1.72, 1.06, 37.54], [5.84, 1.07, 37.57], [3.72, 4.64, 35.02], [-0.39, 4.42, 35.31], [1.81, 1.09, 35.04], [5.93, 1.13, 35.12], [3.92, 2.2, 34.03], [-0.26, 2.19, 34.0], [-2.34, 5.8, 34.89], [1.53, 5.85, 34.67], [0.11, 6.38, 32.65]], "relaxed_positions_A": [[2.05, 1.19, 6.92], [0.0, 2.37, 8.13], [0.0, 0.0, 10.06], [2.05, 1.19, 12.04], [0.0, 2.37, 13.18], [0.0, 2.37, 15.96], [2.05, 1.19, 17.09], [0.0, 0.0, 19.04], [0.0, 2.37, 20.98], [2.05, 1.19, 22.12], [2.05, 1.19, 24.9], [0.0, 2.37, 26.03], [-0.02, 0.07, 28.04], [2.04, 1.25, 30.01], [-0.07, 2.34, 31.31], [-0.0, 4.74, 6.92], [-2.05, 5.93, 8.13], [-2.05, 3.56, 10.06], [0.0, 4.74, 12.04], [-2.05, 5.93, 13.18], [-2.05, 5.93, 15.96], [0.0, 4.74, 17.09], [6.16, 3.56, 19.04], [-2.05, 5.93, 20.98], [0.0, 4.74, 22.12], [0.0, 4.74, 24.9], [-2.05, 5.93, 26.03], [6.11, 3.55, 27.94], [0.0, 4.57, 29.69], [-1.85, 5.95, 30.85], [6.16, 1.19, 6.92], [4.11, 2.37, 8.13], [4.11, 0.0, 10.06], [6.16, 1.19, 12.04], [4.11, 2.37, 13.18], [4.11, 2.37, 15.96], [6.16, 1.19, 17.09], [4.11, 0.0, 19.04], [4.11, 2.37, 20.98], [6.16, 1.19, 22.12], [6.16, 1.19, 24.9], [4.11, 2.37, 26.03], [4.09, 0.02, 27.96], [6.09, 1.3, 29.93], [4.08, 2.33, 31.41], [4.11, 4.74, 6.92], [2.05, 5.93, 8.13], [2.05, 3.56, 10.06], [4.11, 4.74, 12.04], [2.05, 5.93, 13.18], [2.05, 5.93, 15.96], [4.11, 4.74, 17.09], [2.05, 3.56, 19.04], [2.05, 5.93, 20.98], [4.11, 4.74, 22.12], [4.11, 4.74, 24.9], [2.05, 5.93, 26.03], [2.1, 3.53, 27.97], [4.12, 4.79, 30.22], [1.9, 5.99, 30.79], [3.82, 4.62, 54.52], [-0.35, 4.62, 54.52], [1.73, 1.02, 54.53], [3.33, 2.5, 53.55], [0.14, 2.5, 53.55], [-2.38, 5.8, 53.6], [1.73, 5.26, 53.55], [3.79, 2.23, 51.18], [-0.34, 2.22, 51.18], [-2.38, 5.79, 51.14], [1.73, 5.81, 51.18], [-0.34, 6.97, 50.42], [3.8, 6.97, 50.42], [5.83, 3.44, 50.42], [1.73, 3.42, 50.4], [-0.33, 6.97, 47.96], [3.78, 6.97, 47.96], [5.83, 3.42, 47.96], [1.72, 3.42, 47.96], [-0.33, 4.6, 47.2], [3.78, 4.6, 47.2], [5.83, 1.04, 47.2], [1.72, 1.04, 47.2], [-0.33, 4.6, 44.75], [3.78, 4.6, 44.75], [5.83, 1.04, 44.75], [1.72, 1.04, 44.75], [-0.33, 2.23, 44.0], [3.78, 2.23, 44.0], [1.72, 5.79, 44.0], [-2.38, 5.79, 44.0], [-0.33, 2.23, 41.55], [3.78, 2.23, 41.55], [1.72, 5.79, 41.55], [-2.38, 5.79, 41.55], [3.78, 6.97, 40.79], [-0.33, 6.97, 40.79], [1.72, 3.42, 40.79], [5.83, 3.42, 40.79], [3.78, 6.97, 38.34], [-0.33, 6.97, 38.34], [1.72, 3.42, 38.34], [5.83, 3.42, 38.34], [3.77, 4.6, 37.53], [-0.33, 4.58, 37.72], [1.72, 1.06, 37.52], [5.85, 1.06, 37.57], [3.71, 4.63, 35.03], [-0.39, 4.41, 35.32], [1.81, 1.08, 35.03], [5.94, 1.13, 35.12], [3.94, 2.19, 34.01], [-0.25, 2.19, 33.99], [-2.35, 5.79, 34.91], [1.52, 5.84, 34.68], [0.13, 6.37, 32.67]], "largest_force_eV_per_A": 0.024}, "notes_on_the_results": {"warnings": ["Alone, the slab of SrIn₂P₂ has states deep in its gap, as a face that isn't fully reconstructed does. Its bare levels, the dipole and the work may therefore be far from a real surface's, and so may the line-up where the crystals hardly bond.", "ZnSe's bare levels, and so the dipole, are those of its partly filled plane, and may be far from a real surface's. So may the line-up, where the crystals hardly bond.", "The joined cell has next to no gap in r²SCAN, so the offsets depend on how the states there are filled.", "The joined cell has rearranged, moving an atom of Se in ZnSe by 1.9 Å, and another search could end elsewhere.", "Alone, the slab of ZnSe has rearranged, moving an atom of Se by 2.5 Å. Its bare levels are that slab's, and the work is measured against it."]}, "run_times": ["structure search with the learned potential PET-MAD and D3 (116 atoms): 242 s on 16 vCPUs (AMD EPYC).", "r²SCAN+rVV10 potentials and edges of a bulk crystal in our DFT code, 2 runs (2 to 10 atoms): 5 to 7 s each on 16 vCPUs (Intel Xeon).", "HSE06 band edges of a bulk crystal in our DFT code, 2 runs (2 to 10 atoms): 6 to 7 s each on 16 vCPUs (AMD EPYC).", "r²SCAN+rVV10 relaxation of a slab in our DFT code, 5 runs (56 to 116 atoms): 31 to 311 s each on 16 vCPUs (AMD EPYC, Intel Xeon).", "r²SCAN+rVV10 single point of a slab in our DFT code, 5 runs (56 to 116 atoms): 50 to 378 s each on 16 vCPUs (AMD EPYC, Intel Xeon)."]}